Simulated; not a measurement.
{"formula": "AgMn3Cr8S16", "space_group": "R3m", "property": "Bader charges", "method": {"name": "r²SCAN, with Bader's analysis of the density", "program": "our DFT code", "known_error": "In our tests on over 100 crystals, our DFT code's and VASP's mean charges of an element differed by 0.01 e in the median, and by about 0.3 e at most, in perchlorates, where our DFT code's match a calculation with all the electrons."}, "notes": ["Sites are numbered by element in the order of the structure's list, and are given only where an element's atoms differ by 0.05 e or more.", "A Bader charge is not an oxidation state: in a salt it's usually smaller, and in an alloy it also counts how the atoms share the space.", "Our own script averages the atoms' charges, and gives any maximum of the density on a bond between two like atoms of a non-metal or metalloid to those atoms.", "Electrons between the atoms, as in an electride, count as an atom's unless the density has a maximum there.", "The remaining notes are on the crystal's structure and ground state.", "Without a U, r²SCAN can turn an insulating sulfide or selenide with moments into a metal, as r²SCAN did GaV₄S₈ in our tests, though most such metals had no gap in HSE06 either.", "r²SCAN can give a metal moments that are too large, or that the real one lacks, and can choose the wrong order."], "caution": "The crystal's structure or ground state is in some doubt; see the notes after the results.", "structure": {"cell": {"a": 7.162, "c": 35.079}, "sites": [["Ag", "3a", 0, 0, 0.0001], ["Mn", "3a", 0, 0, 0.1252], ["Mn", "3a", 0, 0, 0.5006], ["Mn", "3a", 0, 0, 0.6257], ["Cr", "3a", 0, 0, 0.3141], ["Cr", "3a", 0, 0, 0.8126], ["Cr", "9b", 0.1651, 0.8349, 0.3961], ["Cr", "9b", 0.1661, 0.8339, 0.8961], ["S", "3a", 0, 0, 0.1931], ["S", "3a", 0, 0, 0.4332], ["S", "3a", 0, 0, 0.6935], ["S", "3a", 0, 0, 0.9302], ["S", "9b", 0.1522, 0.8478, 0.2695], ["S", "9b", 0.1524, 0.8476, 0.7695], ["S", "9b", 0.181, 0.819, 0.5227], ["S", "9b", 0.1853, 0.8147, 0.0241]], "relaxed_in": "r²SCAN", "starting_structure": "a guess, made by putting other elements into another crystal's structure, and relaxing or resizing it with learned potentials"}, "values": {"mean_charges_e": {"Ag": 0.48, "Mn": 1.27, "Cr": 1.41, "S": -0.97}, "charges_of_unlike_sites_e": {"S1": -1.02, "S2": -1.0, "S3": -1.0, "S4": -0.88, "S5": -1.01, "S6": -1.01, "S7": -1.01, "S8": -0.87}, "mean_basin_volumes_Å3": {"Ag": 20.6, "Mn": 13.9, "Cr": 9.8, "S": 23.7}}, "ground_state": {"method": "r²SCAN", "program": "our DFT code", "energy_above_hull_meV_per_atom": 0, "magnetic_order": "ferromagnetic"}, "notes_on_the_results": {"notes": ["The remaining notes are on the crystal's structure and ground state.", "The Mn ions lie on a symmetry axis and, by a rough count from the net moment, may have their d level partly filled, and no run started from a Jahn–Teller distortion that alternates from ion to ion. So r²SCAN could have missed a gap that needs such a distortion, or an order of the orbitals or charges.", "The ground state's Fermi level lies about 0.2 eV below a gap of about 1.1 eV, with 1 hole between them for every 28 atoms."]}, "run_times": {"this_property": ["Our DFT code, r²SCAN single point with Bader charges (28 atoms, 196 k-points, spin-polarised): 1.8 min on 16 vCPUs (AMD EPYC)."]}}